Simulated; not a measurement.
{"series": "Wet etching by H₃O⁺ (hydrolysis), with 3 further water molecules: Si–Cl, with OH or Cl on the centre", "what_changes": "the number of Cl groups on the centre", "about": "These values are gathered from the members' own records, and the series may have further members that aren't given here. A pair of members is compared in the methods that have both. The methods disagree on it if two put it in opposite orders, each by more than any stated margin, and it's otherwise too close to tell if one is within that margin. Signs are counted likewise. A percentage is null where the mean size is within the margin. Agreement between methods doesn't show that they're right.", "quantities": [{"quantity": "the free-energy barrier at 25 °C, in kJ/mol, as the largest rise from the separate reactants, their complex or an intermediate", "methods_and_checks": ["Each cluster is a free molecule, whose name gives the bond that breaks after a dash, or as atoms 1 and 2 of its SMILES, and one step's rate isn't a film's etch rate. The functionals' values are def2-TZVPD single points by PySCF 2.15.1, in SMD water unless another continuum is named, on B3LYP-D4's structures, which a learned potential proposed, and with B3LYP-D4's vibrations. Any CCSD(T) is Psi4 1.11's DLPNO, with MP2's correction to the basis limit and ωB97M-V's solvation. The separate reactants are the cluster alone, and the etchant with its waters, each at 1 mol/L but for water, which is pure. Every method's barrier is along the path whose top is the lowest found by ωB97M-V, though it may start from a minimum beside that path, and every method's highest free energy is on that same path, which needn't be the lowest by the other methods. These calculations missed their check against measurements. ωB97M-V's barriers are 13 kJ/mol (17%) off on average for molecules in water, and order 49 of 53 clearly different pairs rightly, but its differences are about as far off as the measured ones are large. Against films' etch rates it's 27 kJ/mol (30%) off for Si, Ge and their compounds, and 44 (54%) too low for metals' oxides. It orders only 24 of 35 clear pairs of films rightly, and wrongly makes nitride faster than silica in dilute HF, and Ge slower than Si in H₂O₂.", "H₃O⁺ has to stay beside the bond, and one of its own few waters attacks, so its barrier is probably higher than in a bath. ", "Water's own path also runs in such a bath, so a barrier above water's doesn't mean that this etchant slows the step."], "members": [{"member": "Si(OH)₃–Cl", "note": "Associative.", "PBE0-D3(BJ)": 67.0, "r²SCAN-D4": 63.4, "LC-ωPBE-D3(BJ)": 71.1, "CCSD(T)": 70.1, "ωB97M-V in C-PCM": 70.5}, {"member": "SiCl(OH)₂–Cl", "note": "Associative.", "PBE0-D3(BJ)": 69.8, "r²SCAN-D4": 68.1, "LC-ωPBE-D3(BJ)": 71.1, "CCSD(T)": 72.0, "ωB97M-V in C-PCM": 72.2}, {"member": "SiCl₂(OH)–Cl", "note": "Associative.", "PBE0-D3(BJ)": 72.2, "r²SCAN-D4": 70.4, "LC-ωPBE-D3(BJ)": 74.6, "CCSD(T)": 78.6, "ωB97M-V in C-PCM": 85.8}, {"member": "SiCl₃–Cl", "note": "Associative.", "PBE0-D3(BJ)": 82.6, "r²SCAN-D4": 80.3, "LC-ωPBE-D3(BJ)": 84.3, "CCSD(T)": 90.3, "ωB97M-V in C-PCM": 102.1}]}, {"quantity": "the path's highest free energy above the separate reactants at 25 °C, in kJ/mol", "methods_and_checks": ["Each cluster is a free molecule, whose name gives the bond that breaks after a dash, or as atoms 1 and 2 of its SMILES, and one step's rate isn't a film's etch rate. The functionals' values are def2-TZVPD single points by PySCF 2.15.1, in SMD water unless another continuum is named, on B3LYP-D4's structures, which a learned potential proposed, and with B3LYP-D4's vibrations. Any CCSD(T) is Psi4 1.11's DLPNO, with MP2's correction to the basis limit and ωB97M-V's solvation. The separate reactants are the cluster alone, and the etchant with its waters, each at 1 mol/L but for water, which is pure. Every method's barrier is along the path whose top is the lowest found by ωB97M-V, though it may start from a minimum beside that path, and every method's highest free energy is on that same path, which needn't be the lowest by the other methods. These calculations missed their check against measurements. ωB97M-V's barriers are 13 kJ/mol (17%) off on average for molecules in water, and order 49 of 53 clearly different pairs rightly, but its differences are about as far off as the measured ones are large. Against films' etch rates it's 27 kJ/mol (30%) off for Si, Ge and their compounds, and 44 (54%) too low for metals' oxides. It orders only 24 of 35 clear pairs of films rightly, and wrongly makes nitride faster than silica in dilute HF, and Ge slower than Si in H₂O₂.", "H₃O⁺ has to stay beside the bond, and one of its own few waters attacks, so its barrier is probably higher than in a bath. ", "Water's own path also runs in such a bath, so a barrier above water's doesn't mean that this etchant slows the step."], "members": [{"member": "Si(OH)₃–Cl", "PBE0-D3(BJ)": 67.0, "r²SCAN-D4": 63.4, "LC-ωPBE-D3(BJ)": 71.1, "CCSD(T)": 70.1, "ωB97M-V in C-PCM": 70.5}, {"member": "SiCl(OH)₂–Cl", "PBE0-D3(BJ)": 69.8, "r²SCAN-D4": 68.1, "LC-ωPBE-D3(BJ)": 71.1, "CCSD(T)": 72.0, "ωB97M-V in C-PCM": 72.2}, {"member": "SiCl₂(OH)–Cl", "PBE0-D3(BJ)": 72.2, "r²SCAN-D4": 70.4, "LC-ωPBE-D3(BJ)": 74.6, "CCSD(T)": 78.6, "ωB97M-V in C-PCM": 85.8}, {"member": "SiCl₃–Cl", "PBE0-D3(BJ)": 82.6, "r²SCAN-D4": 80.3, "LC-ωPBE-D3(BJ)": 84.3, "CCSD(T)": 90.3, "ωB97M-V in C-PCM": 102.1}]}]}